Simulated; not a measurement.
{"formula": "Fr4RbP4", "space_group": "Cm", "property": "relaxed structure and formation energy", "method": {"name": "r²SCAN+rVV10", "program": "dft", "known_error": "On compounds with a large volume per atom in our tests, it missed measured formation enthalpies by 0.06 eV per atom and volumes by 1.7% on average."}, "notes": ["The values with spin–orbit coupling rest on a further run, with no atom moved and the spins started along c. All the others leave it out.", "The hull is built from a list of measured and predicted phases of these elements, in the same method. Most of those were relaxed by a learned potential and then loosely by DFT, which in a few left the potential's cell as it was.", "A label such as Fr1 counts that element's sites, in the structure's order.", "Our list of phases has no other structure of this formula, so none was compared.", "Nearly all the compounds of Fr from which the hull is built are copies of like elements' compounds, so a missing competing phase is likelier than usual.", "Francium has no stable isotope, so this crystal is radioactive.", "Its gap is called direct or indirect in the zone of the magnetic cell, which is twice as large as the crystal's primitive cell and folds its bands.", "r²SCAN+rVV10 can choose the wrong magnetic order, or give one to a crystal that really has none."], "caution": "Some of these results are doubtful; see the notes after them.", "structure": {"cell": {"a": 12.26, "b": 5.627, "c": 10.693, "beta": 116.76}, "sites": [["Fr", "2a", 0, 0, 0], ["Fr", "2a", 0.1057, 0, 0.408], ["Fr", "2a", 0.2449, 0, 0.8373], ["Fr", "2a", 0.4848, 0, 0.6632], ["Rb", "2a", 0.3562, 0, 0.2554], ["P", "2a", 0.658, 0, 0.2262], ["P", "2a", 0.7174, 0, 0.0614], ["P", "2a", 0.7738, 0, 0.6133], ["P", "2a", 0.8192, 0, 0.4377]], "relaxed_in": "r²SCAN+rVV10", "before_relaxation": {"source": "a guess, made by putting other elements into another crystal's structure, with its cell estimated from like compounds, by learned potentials and a fit to DFT's volumes", "space_group": "Cm", "cell": {"a": 12.568, "b": 5.563, "c": 10.637, "beta": 114.22}, "sites": [["Fr", "2a", 0, 0, 0], ["Fr", "2a", 0.1167, 0, 0.4155], ["Fr", "2a", 0.2445, 0, 0.8296], ["Fr", "2a", 0.4882, 0, 0.6574], ["Rb", "2a", 0.3564, 0, 0.2389], ["P", "2a", 0.663, 0, 0.2266], ["P", "2a", 0.7116, 0, 0.0488], ["P", "2a", 0.7828, 0, 0.6152], ["P", "2a", 0.8221, 0, 0.431]]}}, "values": {"formation_energy_eV_per_atom": -0.489, "energy_above_hull_meV_per_atom": 7, "band_gap_eV": 0.14, "gap_is_direct": false, "least_direct_gap_eV": 0.46, "density_g_per_cm3": 5.55, "volume_Å3_per_atom": 36.59, "magnetic_order": "antiferromagnetic", "kind_of_order_is_decided_in_this_method": true, "net_moment_μB_per_formula_unit": 0.0, "formation_energy_with_spin_orbit_eV_per_atom": -0.495, "band_gap_with_spin_orbit_eV": 0.14, "dimensions_of_bonding": 3, "is_polar": true, "nearest_neighbours_Å": {"P–P": 2.18, "Rb–P": 3.45, "Fr–P": 3.59}, "neighbours": {"Fr1": "6 P (2 at 3.65, 2 at 3.73 and 2 at 3.80 Å)", "Fr2": "7 P at 3.59 to 3.76 Å [1 more P at 4.53 Å]", "Fr3": "4 P at 3.81 Å [FrP₄ square, angles 85 to 95°]", "Fr4": "6 P at 3.67 to 3.91 Å and 1 Rb at 3.91 Å", "Rb": "7 P at 3.45 to 3.85 Å", "P1": "2 P at 2.19 and 2.24 Å (111° apart), 3 Rb (2 at 3.64 and 1 at 3.85 Å) and 4 Fr (2 at 3.64 and 2 at 3.65 Å)", "P2": "1 P at 2.19 Å, 2 Rb at 3.45 Å and 6 Fr at 3.73 to 3.91 Å", "P3": "1 P at 2.18 Å and 8 Fr at 3.59 to 3.81 Å", "P4": "2 P at 2.18 and 2.24 Å (115° apart), 2 Rb at 3.57 Å and 5 Fr (3 at 3.67 and 2 at 3.76 Å)"}, "shortest_distances_of_other_pairs_Å": {"Fr–Fr": 3.95}, "lowest_mixture_of_other_formulas": [{"formula": "Fr5P4", "space_group": "C2/m", "share_of_atoms": 0.75, "formation_energy_eV_per_atom": -0.486, "structure_is_by_analogy": true}, {"formula": "FrRb4P4", "space_group": "C2/m", "share_of_atoms": 0.25, "formation_energy_eV_per_atom": -0.525, "structure_is_by_analogy": true}], "energy_above_that_mixture_meV_per_atom": 7}, "notes_on_the_results": {"notes": ["DFT reaches this structure both by itself and after a learned potential has taken the relaxation's first steps. No distortion of lower symmetry was looked for, except any that an order of spins or orbitals brings, so the crystal may be unstable against one.", "The formation energy is relative to bcc Fr (a calculated form, as the solid has never been made), bcc Rb and black P (measured enthalpies usually start from red P or else from white P, which lies higher).", "The relaxed crystal is itself among the listed phases, one built by analogy with a form of Cs₄RbP₄.", "In r²SCAN+rVV10, a gap as narrow as this crystal's is often half the real one, or less."]}, "run_times": {"relaxation_and_ground_state": ["The learned potential PET-MAD, first guess at the structure, which DFT may not use (9 atoms): 12 s on 4 vCPUs (AMD EPYC).", "r²SCAN+rVV10 single point, 3 runs (9 atoms): from 64 s (120 k-points, light settings) to 3.5 min (30 k-points, spin-polarised) on 4 vCPUs (Intel Xeon), summing to 7.1 min.", "r²SCAN+rVV10 single point, 10 runs (spin-polarised, light settings): from 26 s (9 atoms, 120 k-points) to 1.9 min (18 atoms, 60 k-points) on 16 vCPUs, summing to 8.8 min.", "r²SCAN+rVV10 relaxation, 9 runs: from 52 s (9 atoms, 120 k-points, spin-polarised, 2 steps) to 13 min (9 atoms, 120 k-points, spin-polarised, 14 steps) on 16 vCPUs, summing to 48 min.", "r²SCAN+rVV10 single point with band energies, 3 runs (18 atoms, spin-polarised): from 2.0 min (24 k-points, bands at 13 k-points) to 23 min (144 k-points, bands at 150 k-points) on 16 vCPUs (Intel Xeon), summing to 37 min.", "r²SCAN+rVV10+SOC single point with band energies (18 atoms, 24 k-points, bands at 13 k-points): 11 min on 16 vCPUs (Intel Xeon).", "Together these used 28 vCPU-hours."]}}